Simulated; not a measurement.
{"property": "segregation of a dopant, solute or vacancy to a planar fault", "host": "InP", "host_structure": "zinc-blende", "fault": "coherent twin boundary on (1 1 1)", "guest": "interstitial Na, at a charge of +1", "series": ["Interstitials at the coherent twin boundary on (1 1 1) in zinc-blende InP"], "definition": "A segregation energy is that of the cell with the guest at a site, less that with it at the reference, 7.3 Å from the fault's middle. A negative one means that the fault binds the guest. The twin is a rotated one, which keeps the crystal's polarity. The cell has a uniform background of opposite charge, and no free carriers. The record is for this charge alone, which needn't be the stable one. The fault is polar: in r²SCAN an electron's potential energy steps by +0.015 eV across it, as the height rises towards the cation face. So a positive guest lies 0.015 eV higher anywhere below the fault, until free carriers screen the step. Its energies are shifted to count from the crystal on the other side, with the repeated cell's own field taken out. Every method takes r²SCAN's step, so they agree more than they otherwise would. ", "method": "r²SCAN in VASP 6.6.1, with plane waves and PAW, in a fixed periodic cell of 240 sites, in which the faults lie 17 Å apart and the guest 14.6 Å from its images. The learned potential PET-MAD, which knows no charge, relaxed 25 starts, in the empty spheres and bonds near the fault and far from it. r²SCAN relaxed every atom from 19 starts, among them the potential's lowest forms, shaken and without symmetry. It took the PAW files P, In and Na_pv, and our own optimiser moved the atoms. Any Bader charges are critic2's, on VASP's grid, and any moments are within the PAW spheres. The plane waves had a cutoff of 350 eV, with Gaussian smearing of 0.01 eV, and energies are taken to zero width. The k-mesh was 2×2×1, shifted off Γ. Each final structure was run with and without spin, unless it had closed shells and a gap of over 0.4 eV, and the lower state kept. HSE06 and PBEsol repeated the main sites as single points on r²SCAN's structures, at 350 and 350 eV. The structures were scaled by 0.998 for PBEsol, which brings the pure host to that functional's own volume. HSE06 began from r²SCAN's spin, at the one k-point (¼, ¼, ¼) and with a coarser grid for the orbitals, and its energies add r²SCAN's change from those to its own mesh and grid. There is no spin–orbit coupling, and no vibration or temperature. Neighbours are listed out to 3.14 Å, or to 1.22 times the nearest one's distance if that is more. The clean fault's and the perfect crystal's values are from smaller cells, with their own meshes and cutoffs. VASP's warning BRMIX is harmless where it comes from starting a charged cell with neutral atoms' densities.", "known_errors": "No segregation energy has been checked against a measurement. Wider or longer cells moved ten guests' energies by 0.003 eV (3%) on average, and at most by 0.019. A search with about three times the starts, and harder shakes, changed one of 32 cases drawn at random by over 0.01 eV: an interstitial H, by 0.08. None of those guests had a lone pair. Any checks and tests that are quoted were made in another program, our DFT code, on like cells. On 33 cases in semiconductors, the two programs' segregation energies differed on average by 0.005 eV (2%) in r²SCAN and 0.004 (2%) in HSE06, and at most by 0.04 of 1.5 eV.", "segregation_energy_on_the_lowest_site_found_in_the_fault's_own_layers_eV": {"r2SCAN": -0.27, "HSE06": -0.253, "PBEsol": -0.288}, "agreement": "The methods agree on the sign. They span 0.035, or 13% of their mean size.", "sites": [{"height_ang": -0.04, "segregation_energy_eV": {"r2SCAN": -0.27, "HSE06": -0.253, "PBEsol": -0.288}, "r2SCAN": {"neighbours_ang": "1 P at 2.774, 2 P at 2.785, 1 In at 2.916, 2 In at 2.927, 2 P at 3.171, 1 P at 3.187, 2 In at 3.320, 1 In at 3.332", "bader_charge_e": 0.8, "gap_on_a_mesh_that_misses_the_band_edges_eV": 1.6}}, {"height_ang": -3.01, "segregation_energy_eV": {"r2SCAN": 0.005}, "r2SCAN": {"neighbours_ang": "2 P at 2.623, 2 P at 2.631, 3 In at 3.078, 3 In at 3.083", "bader_charge_e": 0.8, "gap_on_a_mesh_that_misses_the_band_edges_eV": 1.6}}, {"height_ang": 3.01, "segregation_energy_eV": {"r2SCAN": 0.152}, "r2SCAN": {"neighbours_ang": "1 In at 2.800, 1 In at 2.806, 2 In at 2.812, 1 P at 2.929, 2 P at 2.937, 2 P at 2.947, 1 P at 2.953", "bader_charge_e": 0.8, "gap_on_a_mesh_that_misses_the_band_edges_eV": 1.6}}, {"height_ang": 3.86, "segregation_energy_eV": {"r2SCAN": -0.002}, "r2SCAN": {"neighbours_ang": "3 P at 2.626, 1 P at 2.629, 4 In at 3.077, 2 In at 3.082", "bader_charge_e": 0.8, "gap_on_a_mesh_that_misses_the_band_edges_eV": 1.61}}, {"height_ang": -3.86, "segregation_energy_eV": {"r2SCAN": 0.166}, "r2SCAN": {"neighbours_ang": "3 In at 2.805, 1 In at 2.816, 2 P at 2.931, 1 P at 2.938, 1 P at 2.946, 2 P at 2.955", "bader_charge_e": 0.8, "gap_on_a_mesh_that_misses_the_band_edges_eV": 1.59}}, {"height_ang": 6.44, "segregation_energy_eV": {"r2SCAN": 0.16}, "r2SCAN": {"neighbours_ang": "1 In at 2.801, 2 In at 2.806, 1 In at 2.815, 1 P at 2.932, 2 P at 2.939, 2 P at 2.948, 1 P at 2.955", "bader_charge_e": 0.8, "gap_on_a_mesh_that_misses_the_band_edges_eV": 1.59}}, {"height_ang": -6.45, "segregation_energy_eV": {"r2SCAN": 0.015}, "r2SCAN": {"neighbours_ang": "1 P at 2.621, 2 P at 2.627, 1 P at 2.631, 2 In at 3.074, 2 In at 3.080, 2 In at 3.086", "bader_charge_e": 0.8, "gap_on_a_mesh_that_misses_the_band_edges_eV": 1.61}}, {"height_ang": 7.3, "role": "the reference", "stands_at_eV": 0.0, "r2SCAN": {"neighbours_ang": "2 P at 2.624, 2 P at 2.631, 2 In at 3.074, 2 In at 3.079, 2 In at 3.085", "bader_charge_e": 0.8, "gap_on_a_mesh_that_misses_the_band_edges_eV": 1.61}}, {"height_ang": -7.3, "segregation_energy_eV": {"r2SCAN": 0.177}, "r2SCAN": {"neighbours_ang": "1 In at 2.798, 2 In at 2.806, 1 In at 2.815, 2 P at 2.931, 2 P at 2.944, 2 P at 2.955", "bader_charge_e": 0.8, "gap_on_a_mesh_that_misses_the_band_edges_eV": 1.59}}], "clean_fault_r2SCAN": {"energy_mJ_per_m2": 8.3, "expansion_along_the_normal_ang": 0.007, "volume_for_each_site_ang3": 26.29}, "perfect_crystal_r2SCAN": {"space_group": "F-43m (216)", "unstrained_cell_to_which_the_indices_refer": {"a_ang": 5.946, "b_ang": 5.946, "c_ang": 5.946, "alpha": 90.0, "beta": 90.0, "gamma": 90.0}, "bulk_modulus_at_fixed_shape_and_sites_GPa": 70, "unstrained_gap_on_its_own_denser_mesh_eV": 0.94}, "structures_r2SCAN": {"about": "The atoms are those nearest the guest, in Å from it, with z along the fault's normal.", "cell_ang": [[12.614, -7.283, 0.0], [0.0, 14.566, 0.0], [0.0, 0.0, 34.347]], "at_a_height_of_-0.04_ang": ["Na 0.000 0.000 0.000", "P 2.115 1.220 1.317", "P -2.130 1.218 1.316", "P -0.009 -2.455 1.317", "In 2.251 1.297 -1.325", "In -2.267 1.294 -1.323", "In -0.010 -2.612 -1.322", "P -0.009 2.384 -2.089", "P 2.062 -1.203 -2.090", "P -2.083 -1.204 -2.090", "In -0.008 2.469 2.218", "In 2.135 -1.244 2.218", "In -2.153 -1.244 2.217"], "at_the_reference": ["Na 0.000 0.000 0.000", "P -2.138 -1.240 0.875", "P 0.008 2.476 0.874", "P 2.151 -1.237 0.874", "P 0.010 -0.002 -2.632", "In -2.164 -1.259 -1.782", "In -2.166 1.255 1.784", "In 0.013 2.511 -1.782", "In 0.008 -2.510 1.783", "In 2.182 1.256 1.782", "In 2.185 -1.255 -1.780"]}, "run_times": ["r²SCAN relaxation of the perfect crystal, in VASP (2 atoms): 128 s on 16 vCPUs (AMD EPYC).", "r²SCAN relaxation of a fault, with single points of it and of the perfect crystal, in VASP, 2 runs (20 to 40 atoms): 197 to 671 s each on 32 vCPUs (AMD EPYC).", "a search of a guest's sites and forms on the learned potential PET-MAD (240 atoms): 220 s on 16 vCPUs (AMD EPYC).", "r²SCAN runs of the wide cell without a guest, in VASP, 2 runs (240 atoms): 961 to 3,933 s each on 32 vCPUs (AMD EPYC).", "r²SCAN relaxation and single point of a guest at one site, in VASP, 19 runs (241 atoms): 2,702 to 13,261 s each on 32 vCPUs (AMD EPYC, Intel Xeon).", "HSE06 single points on r²SCAN's structures, in VASP, 2 runs (241 atoms): 5,411 to 8,524 s each on 32 vCPUs (AMD EPYC).", "PBEsol search for the perfect crystal's volume, in VASP (2 atoms): 20 s on 16 vCPUs (AMD EPYC).", "PBEsol single points on r²SCAN's structures, in VASP, 2 runs (241 atoms): 406 to 549 s each on 32 vCPUs (AMD EPYC)."]}